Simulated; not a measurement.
{"reaction": "MoO2Br2 + NH3 → Mo(NH2O)(OH)Br2", "what": "[3+2] addition in the gas: the H–NH2 bond of NH3 splits between two oxo ligands, which reduces the Mo.", "about": "One reaction of two uncharged molecules in the gas. The first is a precursor for atomic layer or chemical vapour deposition, a fragment of one or the product of its earlier exchanges, and the other a co-reactant, etchant, by-product or radical that it may meet. Such reactions run where doses overlap, and are only analogues of those on a surface. The reaction was listed by rule, so the same pair may react faster in another way, and its molecules may never have been made. Each is taken as a monomer, though some, such as BH3 and many of Al's, dimerise. Formulas show which atoms are joined, and no multiple bonds.", "method": {"program": "PySCF 2.15.1, in Gaussian basis sets with density fitting. Elements beyond Kr have scalar-relativistic core potentials, and lighter ones no relativity.", "search": "The learned potential OrbMol-v2 searched each molecule's shapes, conformers and spins. It sought the path from random guesses with the bonds half made, and by drawing the free molecules together, and followed each saddle down on both sides. Isomers of one complex are taken to interconvert freely.", "structures": "The lowest few forms of each molecule and the lowest path's saddles were relaxed in ωB97X-D3(BJ), in def2-TZVP with def2-SVP on C and H. So were that path's intermediates, and the reactants' complex and the deepest one where the potential binds them by over 34 kJ/mol, in one whole spin. That functional also gave the harmonic vibrations (by finite differences), the dipoles, the Mayer bond orders and the Hirshfeld charges, whose free atoms are spherical, spin-restricted Hartree–Fock ones.", "energies": "Single points on those structures in def2-TZVPD, with no counterpoise correction. ωB97M-V is the main method, and each molecule has the spin that is lowest in it. Open shells are unrestricted, and so is a singlet saddle, pair's complex or molecule with a partly filled d shell, where ωB97X-D3(BJ) finds that lower. Those states were tested for stability only in that functional, from which the others start. The d⁰ molecules of Cr, Ru and Os were tested too, unless a doubt says otherwise, but are taken as open shells only where all four functionals prefer that by 8 kJ/mol or more, since exact exchange favours it. Other singlet molecules are restricted and untested. r²SCAN has no exact exchange, and usually puts barriers too low. Spin–orbit coupling is left out, but for the levels of free O, OH and halogen atoms, which are from separate first-order PBE0 runs in our DFT code.", "CCSD(T)": "On restricted Hartree–Fock orbitals with a frozen core, in def2-TZVPP, plus MP2's change on going to def2-QZVPP. It isn't extrapolated to a complete basis. Transition metals' outer s and p shells, and the d shells of Ga to Br and In to I, are correlated in these valence bases with no counterpoise correction, which overbinds their saddles and complexes (by up to 26 kJ/mol, or 39%, in a few tests in MP2).", "thermal_terms": "Ideal gases at 1 bar, of rigid rotors with unscaled harmonic vibrations, each in one conformer. The entropy of modes under about 100 cm⁻¹ is damped by Grimme's formula. All the methods share these terms.", "rates": "Transition-state theory from the free reactants over each saddle, with Eckart's tunnelling. That is in series with their meeting, as hard spheres 5 Å across, and with the products' parting, by detailed balance with such a meeting (or for a single product, with its falling apart at kT/h). They're forward rates, in the limit of high pressure, with any complex in a steady state. An error of 10 kJ/mol changes one eightfold at 300 °C. The shared entropies' error can be tenfold too, and isn't in the spread."}, "known_errors": ["Against measurements on small molecules, ωB97M-V missed three of our five marks. Its reaction enthalpies are off by 7 kJ/mol on average (8%) in 27 cases with no transition metal, which passed, and by 20 (24%) in 14 with one, which missed. Its 16 rates of abstraction are off threefold on average, which passed. Its 12 other rates are off twentyfold, and their changes between like cases by 106%, which missed. The worst are its only two of transition metals: Ti(NMe2)4 with NH3 is ten million times too slow, for no known reason, and Fe(CO)4 with H2, which changes spin, 20,000 times too fast. Its 20 activation energies are off by 7 kJ/mol (42%), which missed. In that order CCSD(T), which lacks that Ti case, is off by 6%, 16%, elevenfold, eightfold and 21%. Four more cases have no calculated rate. Nearly all the rates are of silanes and germanes, and none is of Mo, W, Ru, Rh or Ir, nor of an exchange between centres, a silylation, an addition to an oxo or a transfer of O.", "In 47 random cases with a rate, most of them small, a separate search from other random starts gave one over ten times higher in 1 (2%), by 300,000 times, and over ten times lower in 2.", "DFT refines only the potential's lowest saddle for a stage, unless that fails. "], "molecules": {"MoO2Br2": {"spin": "singlet", "charges_e": ["Mo +0.83"], "dipole_D": 1.25, "symmetry_number": 2}, "NH3": {"spin": "singlet", "reacting_bonds": ["H–N 1.01 Å, order 1.00"], "dipole_D": 1.7, "symmetry_number": 3}, "Mo(NH2O)(OH)Br2": {"spin": "triplet", "other_spins_over_it_kJ_mol": {"singlet, as one determinant that mixes spins (⟨S²⟩ is 1.00 in ωB97M-V), so the pure spin's gap can be twice this": {"ωB97M-V": 35.4, "PW6B95-D3(BJ)": 32.1, "PBE0-D3(BJ)": 34.7, "r²SCAN-D4": 40.1}}, "reacting_bonds": ["H–O 0.97 Å, order 0.93", "N–O 1.41 Å, order 0.95"], "charges_e": ["Mo +0.64", "N -0.10"], "dipole_D": 5.1, "symmetry_number": 1}}, "the_parted_bond_in_the_product": "H–N 3.88 Å, order 0.00", "reaction_enthalpy_at_298_K_kJ_mol": {"ωB97M-V": 157.8, "PW6B95-D3(BJ)": 178.9, "PBE0-D3(BJ)": 169.7, "r²SCAN-D4": 217.3, "CCSD(T)": 220.7, "range": "62.9 kJ/mol, 33% of their mean size", "signs": "agree"}, "of_which_zero_point_kJ_mol": 11.9, "reaction_entropy_at_298_K_J_mol_K": -129.3, "ωB97M-V_reaction_free_energy_at_1_bar_kJ_mol": {"100 °C": 206.4, "200 °C": 219.8, "300 °C": 233.1, "400 °C": 246.3}, "paths": [{"whole_spin": "singlet", "tries": 240, "path": "The lowest found, which DFT didn't confirm whole, so it has no rate. A lower one may exist.", "stages": [{"no_saddle_in_DFT": "The potential has one between the reactants' complex and the product. DFT converged one from it, but its descents didn't reach those minima.", "electronic_energy_of_the_potentials_saddle_over_the_free_reactants_kJ_mol": {"ωB97M-V": 345.2, "PW6B95-D3(BJ)": 341.2, "PBE0-D3(BJ)": 327.1, "r²SCAN-D4": 331.8, "range": "18.1 kJ/mol, 5% of their mean size", "signs": "agree"}}], "lowest_complexes_found": [{"what": "the reactants' complex", "enthalpy_over_the_free_reactants_at_298_K_kJ_mol": {"ωB97M-V": -65.9, "PW6B95-D3(BJ)": -60.7, "PBE0-D3(BJ)": -65.3, "r²SCAN-D4": -63.7, "range": "5.2 kJ/mol, 8% of their mean size", "signs": "agree"}, "entropy_at_298_K_J_mol_K": -144.0, "parting": ["H–N 1.02 Å, order 0.96"], "forming": ["H–O 2.81 Å, order 0.00", "N–O 2.69 Å, order 0.00"], "other_bonds_between_the_two": ["Mo–N 2.29 Å, order 0.44"], "charge_on_the_first_reactants_atoms_e": -0.27}]}, {"whole_spin": "triplet", "tries": 192, "path": "The lowest found. A lower one may exist.", "stages": [{"saddle_between": "the reactants' complex and an intermediate that of the reacting bonds has only the old H–N and the new N–O, by descents in DFT", "imaginary_mode_cm-1": "1045i", "enthalpy_over_the_free_reactants_at_298_K_kJ_mol": {"ωB97M-V": 265.2, "PW6B95-D3(BJ)": 273.4, "PBE0-D3(BJ)": 263.3, "r²SCAN-D4": 280.5, "CCSD(T)": 306.1, "range": "42.8 kJ/mol, 15% of their mean size", "signs": "agree"}, "of_which_zero_point_kJ_mol": 6.4, "entropy_at_298_K_J_mol_K": -123.3, "parting": ["H–N 1.03 Å, order 0.92"], "forming": ["H–O 4.12 Å, order 0.00", "N–O 1.66 Å, order 0.64"], "other_bonds_between_the_two": ["Mo–N 3.07 Å, order 0.12"], "charge_on_the_first_reactants_atoms_e": -0.5, "spin_on_them": 1.68, "structure_Å": "Mo 0.00 0.00 0.00; Br -1.41 2.05 0.03; Br -0.08 -0.67 -2.34; O 1.63 0.86 0.39; O -0.51 -1.23 0.99; N 1.62 2.32 1.18; H 1.80 2.12 2.16; H 2.37 2.85 0.74; H 0.68 2.71 1.00"}, {"saddle_between": "an intermediate that of the reacting bonds has only the old H–N and the new N–O and the product, by descents in DFT", "imaginary_mode_cm-1": "270i", "enthalpy_over_the_free_reactants_at_298_K_kJ_mol": {"ωB97M-V": 264.2, "PW6B95-D3(BJ)": 282.3, "PBE0-D3(BJ)": 266.8, "r²SCAN-D4": 309.3, "CCSD(T)": 320.2, "range": "56.0 kJ/mol, 19% of their mean size", "signs": "agree"}, "of_which_zero_point_kJ_mol": 6.1, "entropy_at_298_K_J_mol_K": -141.8, "parting": ["H–N 1.15 Å, order 0.70"], "forming": ["H–O 1.39 Å, order 0.30", "N–O 1.40 Å, order 1.03"], "charge_on_the_first_reactants_atoms_e": -0.49, "spin_on_them": 1.94, "structure_Å": "Mo 0.00 0.00 0.00; Br -2.12 1.15 0.19; Br 0.26 -2.16 -1.06; O 1.42 1.03 -0.02; O 0.49 -0.36 1.91; N 1.65 0.34 2.28; H 1.87 0.87 1.29; H 2.36 -0.33 2.57; H 1.43 0.97 3.05"}]}], "rates": {"whole_spin": "triplet", "°C": [100, 200, 300, 400], "log10_rate_constant_cm3_per_molecule_and_s": {"ωB97M-V": [-50.9, -43.0, -37.8, -34.2], "PW6B95-D3(BJ)": [-53.4, -45.0, -39.5, -35.6], "PBE0-D3(BJ)": [-51.2, -43.3, -38.0, -34.4], "r²SCAN-D4": [-57.2, -47.9, -41.9, -37.7], "CCSD(T)": [-58.7, -49.1, -42.9, -38.5], "range": [7.8, 6.1, 5.1, 4.3]}, "ωB97M-V_log10_chance_per_collision": [-41.6, -33.8, -28.7, -25.1], "ωB97M-V_limited_at_300_°C_by": "a saddle"}, "doubts": ["A single product has to lose its energy in collisions, so at a reactor's low pressure the rate can be far lower, or the product may fall apart in another way.", "Some of these results are doubtful; see the notes after them."], "notes_on_the_results": {"doubts": ["On the potential the singlet saddle's descent towards the products stops in a strained form, about 61 kJ/mol over them. The way between the two wasn't sought, so the barrier may be higher.", "On the potential the triplet saddle's descent towards the products stops in a strained form, about 77 kJ/mol over them. The way between the two wasn't sought, so the barrier may be higher.", "The rate is the triplet path's, which the reactants in their lowest spins can reach only by a change of spin. That crossing wasn't calculated, and can make it far slower."]}, "run_times": ["search over shapes, conformers and spins, with the learned potential OrbMol-v2, 3 runs (4 to 9 atoms): 12 to 54 s each on 4 vCPUs (AMD EPYC).", "ωB97X-D3(BJ) relaxations and vibrations, and single points in four functionals, in PySCF (5 atoms): 280 s on 8 vCPUs (AMD EPYC).", "ωB97X-D3(BJ) relaxations and vibrations, and single points in four functionals, in PySCF (4 atoms): 16 s on 4 vCPUs (AMD EPYC).", "ωB97X-D3(BJ) relaxations and vibrations, and single points in four functionals, in PySCF (9 atoms): 4,220 s on 16 vCPUs (AMD EPYC).", "search for a reaction's path, with the learned potential OrbMol-v2, 4 runs (9 atoms): 85 to 375 s each on 16 vCPUs (AMD EPYC, Intel Xeon).", "ωB97X-D3(BJ) saddle search and vibrations, and single points in four functionals, in PySCF, 3 runs (9 atoms): 2,301 to 8,342 s each on 8 vCPUs (AMD EPYC, Intel Xeon).", "ωB97X-D3(BJ) relaxation of a complex, its vibrations, and single points in four functionals, in PySCF (9 atoms): 1,021 s on 8 vCPUs (AMD EPYC).", "CCSD(T) in a triple-zeta basis, and MP2 in that and a quadruple-zeta one, in PySCF, 3 runs (9 atoms): 8,408 to 8,707 s each on 32 vCPUs (AMD EPYC, Intel Xeon).", "CCSD(T) in a triple-zeta basis, and MP2 in that and a quadruple-zeta one, in PySCF (5 atoms): 796 s on 8 vCPUs (AMD EPYC).", "CCSD(T) in a triple-zeta basis, and MP2 in that and a quadruple-zeta one, in PySCF (4 atoms): 8 s on 4 vCPUs (AMD EPYC)."]}